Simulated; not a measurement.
{"formula": "Ag2B2Se3S", "space_group": "C2", "property": "Bader charges", "method": {"name": "r²SCAN, with Bader's analysis of the density", "program": "our DFT code", "known_error": "In our tests on over 100 crystals, our DFT code's and VASP's mean charges of an element differed by 0.01 e in the median, and by about 0.3 e at most, in perchlorates, where our DFT code's match a calculation with all the electrons."}, "notes": ["A Bader charge is not an oxidation state: in a salt it's usually smaller, and in an alloy it also counts how the atoms share the space.", "Our own script averages the atoms' charges, and gives any maximum of the density on a bond between two like atoms of a non-metal or metalloid to those atoms.", "The remaining notes are on the crystal's structure and ground state.", "r²SCAN puts Cu's and Ag's filled d levels too high, so such a compound's gap is typically 0.6 to 1.1 eV too narrow, and can close."], "caution": "The crystal's structure or ground state is in some doubt; see the notes after the results.", "structure": {"cell": {"a": 10.327, "b": 5.816, "c": 5.63, "beta": 120.14}, "sites": [["Ag", "4c", 0.1112, 0, 0.8799], ["B", "4c", 0.1215, 0.4686, 0.3835], ["Se", "2a", 0, 0.6316, 0], ["Se", "4c", 0.2601, 0.2323, 0.3364], ["S", "2b", 0, 0.3084, 0.5]], "relaxed_in": "r²SCAN", "starting_structure": "a guess, made by putting other elements into a known structure and scaling its cell"}, "values": {"mean_charges_e": {"Ag": 0.39, "B": 1.02, "Se": -0.58, "S": -1.08}, "mean_basin_volumes_Å3": {"Ag": 19.9, "B": 6.2, "Se": 24.0, "S": 22.0}}, "ground_state": {"method": "r²SCAN", "program": "our DFT code", "energy_above_hull_meV_per_atom": 64, "magnetic_order": "none"}, "notes_on_the_results": {"notes": ["The remaining notes are on the crystal's structure and ground state.", "The crystal's relaxation moved far from the starting structure."]}, "run_times": {"this_property": ["Our DFT code, r²SCAN single point with Bader charges (8 atoms, 280 k-points): 30 s on 4 vCPUs (AMD EPYC)."]}}